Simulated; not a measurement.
{"series": "Competing phases: a (hkl) superlattice of perovskite SrTiO₃ and LaScO₃, with 1 and 1 planes of cations in turn, stress-free", "what_changes": "the layers' plane", "about": "These values are gathered from the members' own records, and the series may have further members that aren't given here. A pair of members is compared in the methods that have both. The methods disagree on it if two put it in opposite orders, each by more than any stated margin, and it's otherwise too close to tell if one is within that margin. Signs are counted likewise. A percentage is null where the mean size is within the margin. Agreement between methods doesn't show that they're right.", "quantities": [{"quantity": "its energy over the compounds into which it could split, in meV per formula unit", "methods_and_checks": ["DFT in VASP at 0 K, in small ordered cells, from structures that the learned potential PET-MAD proposed. Each functional has its own relaxations, but for HSE06, which is on the r²SCAN+rVV10 structures. For such cells it has no check against measurements."], "members": [{"member": "(001)", "r²SCAN+rVV10": 92.9, "PBEsol": 80.9, "LDA": 87.3, "HSE06": 91.2}, {"member": "(110)", "r²SCAN+rVV10": 36.2, "PBEsol": 33.3, "LDA": 35.6, "HSE06": 33.8}, {"member": "(111)", "r²SCAN+rVV10": 14.3, "PBEsol": 14.2, "LDA": 11.9, "HSE06": 13.1}], "agreement": {"margin": 1.5, "all methods": {"on_each_member's_sign": {"agree": 3, "disagree": 0}, "on_each_pair's_order": {"agree": 3, "disagree": 0}}, "PBEsol against r²SCAN+rVV10": {"on_each_member's_sign": {"agree": 3, "disagree": 0}, "on_each_pair's_order": {"agree": 3, "disagree": 0}, "mean_difference": -5.0, "mean_absolute_difference_as_percent_of_the_mean_size": 10.5, "mean_absolute_difference_in_changes_between_members_as_percent_of_their_mean_size": 15.1}, "LDA against r²SCAN+rVV10": {"on_each_member's_sign": {"agree": 3, "disagree": 0}, "on_each_pair's_order": {"agree": 3, "disagree": 0}, "mean_difference": -2.87, "mean_absolute_difference_as_percent_of_the_mean_size": 6.0, "mean_absolute_difference_in_changes_between_members_as_percent_of_their_mean_size": 6.4}, "HSE06 against r²SCAN+rVV10": {"on_each_member's_sign": {"agree": 3, "disagree": 0}, "on_each_pair's_order": {"agree": 3, "disagree": 0}, "mean_difference": -1.77, "mean_absolute_difference_as_percent_of_the_mean_size": 3.7, "mean_absolute_difference_in_changes_between_members_as_percent_of_their_mean_size": 1.5}}}]}